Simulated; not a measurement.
{"series": "Wet etching by water, helped by ethylenediamine, with 3 further water molecules: MH₂ with two M′H₃ groups, one of which leaves", "what_changes": "the elements M and M′", "about": "These values are gathered from the members' own records, and the series may have further members that aren't given here. A pair of members is compared in the methods that have both. The methods disagree on it if two put it in opposite orders, each by more than any stated margin, and it's otherwise too close to tell if one is within that margin. Signs are counted likewise. A percentage is null where the mean size is within the margin. Agreement between methods doesn't show that they're right.", "quantities": [{"quantity": "the free-energy barrier at 25 °C, in kJ/mol, as the largest rise from the separate reactants, their complex or an intermediate", "methods_and_checks": ["Each cluster is a free molecule, whose name gives the bond that breaks after a dash, or as atoms 1 and 2 of its SMILES, and one step's rate isn't a film's etch rate. The functionals' values are def2-TZVPD single points by PySCF 2.15.1, in SMD water unless another continuum is named, on B3LYP-D4's structures, which a learned potential proposed, and with B3LYP-D4's vibrations. Any CCSD(T) is Psi4 1.11's DLPNO, with MP2's correction to the basis limit and ωB97M-V's solvation. The separate reactants are the cluster alone, and the etchant with its waters, each at 1 mol/L but for water, which is pure. Every method's barrier is along the path whose top is the lowest found by ωB97M-V, though it may start from a minimum beside that path, and every method's highest free energy is on that same path, which needn't be the lowest by the other methods. These calculations missed their check against measurements. ωB97M-V's barriers are 13 kJ/mol (17%) off on average for molecules in water, and order 49 of 53 clearly different pairs rightly, but its differences are about as far off as the measured ones are large. Against films' etch rates it's 27 kJ/mol (30%) off for Si, Ge and their compounds, and 44 (54%) too low for metals' oxides. It orders only 24 of 35 clear pairs of films rightly, and wrongly makes nitride faster than silica in dilute HF, and Ge slower than Si in H₂O₂.", "Water's own path also runs in such a bath, so a barrier above water's doesn't mean that this etchant slows the step."], "members": [{"member": "SiH₂(SiH₃)–SiH₃", "note": "Associative.", "ωB97M-V": 71.6, "PBE0-D3(BJ)": 72.7, "r²SCAN-D4": 75.4, "LC-ωPBE-D3(BJ)": 81.2, "ωB97M-V in C-PCM": 74.6}, {"member": "SiH₂(GeH₃)–GeH₃", "note": "Associative.", "ωB97M-V": 69.5, "PBE0-D3(BJ)": 67.7, "r²SCAN-D4": 66.2, "LC-ωPBE-D3(BJ)": 73.6, "ωB97M-V in C-PCM": 68.8}, {"member": "GeH₂(SiH₃)–SiH₃", "note": "Direct. Its record lists a doubt.", "ωB97M-V": 141.0, "PBE0-D3(BJ)": 140.9, "r²SCAN-D4": 143.2, "LC-ωPBE-D3(BJ)": 150.5, "ωB97M-V in C-PCM": 149.2}, {"member": "GeH₂(GeH₃)–GeH₃", "note": "Direct.", "ωB97M-V": 129.3, "PBE0-D3(BJ)": 120.7, "r²SCAN-D4": 119.8, "LC-ωPBE-D3(BJ)": 130.3, "ωB97M-V in C-PCM": 131.7}], "agreement": {"margin": 4.0, "all methods": {"on_each_member's_sign": {"agree": 4, "disagree": 0}, "on_each_pair's_order": {"agree": 5, "disagree": 0, "too_close_to_tell": 1}}, "PBE0-D3(BJ) against ωB97M-V": {"on_each_member's_sign": {"agree": 4, "disagree": 0}, "on_each_pair's_order": {"agree": 5, "disagree": 0, "too_close_to_tell": 1}, "mean_difference": -2.35, "mean_absolute_difference_as_percent_of_the_mean_size": 2.8, "mean_absolute_difference_in_changes_between_members_as_percent_of_their_mean_size": 11.3}, "r²SCAN-D4 against ωB97M-V": {"on_each_member's_sign": {"agree": 4, "disagree": 0}, "on_each_pair's_order": {"agree": 5, "disagree": 0, "too_close_to_tell": 1}, "mean_difference": -1.7, "mean_absolute_difference_as_percent_of_the_mean_size": 4.6, "mean_absolute_difference_in_changes_between_members_as_percent_of_their_mean_size": 16.7}, "LC-ωPBE-D3(BJ) against ωB97M-V": {"on_each_member's_sign": {"agree": 4, "disagree": 0}, "on_each_pair's_order": {"agree": 5, "disagree": 0, "too_close_to_tell": 1}, "mean_difference": 6.05, "mean_absolute_difference_as_percent_of_the_mean_size": 5.9, "mean_absolute_difference_in_changes_between_members_as_percent_of_their_mean_size": 11.5}, "ωB97M-V in C-PCM against ωB97M-V": {"on_each_member's_sign": {"agree": 4, "disagree": 0}, "on_each_pair's_order": {"agree": 5, "disagree": 0, "too_close_to_tell": 1}, "mean_difference": 3.22, "mean_absolute_difference_as_percent_of_the_mean_size": 3.5, "mean_absolute_difference_in_changes_between_members_as_percent_of_their_mean_size": 10.0}}}, {"quantity": "the path's highest free energy above the separate reactants at 25 °C, in kJ/mol", "methods_and_checks": ["Each cluster is a free molecule, whose name gives the bond that breaks after a dash, or as atoms 1 and 2 of its SMILES, and one step's rate isn't a film's etch rate. The functionals' values are def2-TZVPD single points by PySCF 2.15.1, in SMD water unless another continuum is named, on B3LYP-D4's structures, which a learned potential proposed, and with B3LYP-D4's vibrations. Any CCSD(T) is Psi4 1.11's DLPNO, with MP2's correction to the basis limit and ωB97M-V's solvation. The separate reactants are the cluster alone, and the etchant with its waters, each at 1 mol/L but for water, which is pure. Every method's barrier is along the path whose top is the lowest found by ωB97M-V, though it may start from a minimum beside that path, and every method's highest free energy is on that same path, which needn't be the lowest by the other methods. These calculations missed their check against measurements. ωB97M-V's barriers are 13 kJ/mol (17%) off on average for molecules in water, and order 49 of 53 clearly different pairs rightly, but its differences are about as far off as the measured ones are large. Against films' etch rates it's 27 kJ/mol (30%) off for Si, Ge and their compounds, and 44 (54%) too low for metals' oxides. It orders only 24 of 35 clear pairs of films rightly, and wrongly makes nitride faster than silica in dilute HF, and Ge slower than Si in H₂O₂.", "Water's own path also runs in such a bath, so a barrier above water's doesn't mean that this etchant slows the step."], "members": [{"member": "SiH₂(SiH₃)–SiH₃", "ωB97M-V": 71.6, "PBE0-D3(BJ)": 72.7, "r²SCAN-D4": 75.4, "LC-ωPBE-D3(BJ)": 81.2, "ωB97M-V in C-PCM": 74.6}, {"member": "SiH₂(GeH₃)–GeH₃", "ωB97M-V": 69.5, "PBE0-D3(BJ)": 67.7, "r²SCAN-D4": 66.2, "LC-ωPBE-D3(BJ)": 73.6, "ωB97M-V in C-PCM": 68.8}, {"member": "GeH₂(SiH₃)–SiH₃", "ωB97M-V": 141.0, "PBE0-D3(BJ)": 140.9, "r²SCAN-D4": 143.2, "LC-ωPBE-D3(BJ)": 150.5, "ωB97M-V in C-PCM": 149.2}, {"member": "GeH₂(GeH₃)–GeH₃", "ωB97M-V": 129.3, "PBE0-D3(BJ)": 120.7, "r²SCAN-D4": 119.8, "LC-ωPBE-D3(BJ)": 130.3, "ωB97M-V in C-PCM": 131.7}], "agreement": {"margin": 4.0, "all methods": {"on_each_member's_sign": {"agree": 4, "disagree": 0}, "on_each_pair's_order": {"agree": 5, "disagree": 0, "too_close_to_tell": 1}}, "PBE0-D3(BJ) against ωB97M-V": {"on_each_member's_sign": {"agree": 4, "disagree": 0}, "on_each_pair's_order": {"agree": 5, "disagree": 0, "too_close_to_tell": 1}, "mean_difference": -2.35, "mean_absolute_difference_as_percent_of_the_mean_size": 2.8, "mean_absolute_difference_in_changes_between_members_as_percent_of_their_mean_size": 11.3}, "r²SCAN-D4 against ωB97M-V": {"on_each_member's_sign": {"agree": 4, "disagree": 0}, "on_each_pair's_order": {"agree": 5, "disagree": 0, "too_close_to_tell": 1}, "mean_difference": -1.7, "mean_absolute_difference_as_percent_of_the_mean_size": 4.6, "mean_absolute_difference_in_changes_between_members_as_percent_of_their_mean_size": 16.7}, "LC-ωPBE-D3(BJ) against ωB97M-V": {"on_each_member's_sign": {"agree": 4, "disagree": 0}, "on_each_pair's_order": {"agree": 5, "disagree": 0, "too_close_to_tell": 1}, "mean_difference": 6.05, "mean_absolute_difference_as_percent_of_the_mean_size": 5.9, "mean_absolute_difference_in_changes_between_members_as_percent_of_their_mean_size": 11.5}, "ωB97M-V in C-PCM against ωB97M-V": {"on_each_member's_sign": {"agree": 4, "disagree": 0}, "on_each_pair's_order": {"agree": 5, "disagree": 0, "too_close_to_tell": 1}, "mean_difference": 3.22, "mean_absolute_difference_as_percent_of_the_mean_size": 3.5, "mean_absolute_difference_in_changes_between_members_as_percent_of_their_mean_size": 10.0}}}]}